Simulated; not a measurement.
{"property": "nucleation of a metal on a surface: a small cluster, flat against heaped", "metal": "Mn", "atoms": 3, "substrate": "hydroxylated monoclinic HfO₂(-111), with 2.3 terminal OH and 2.3 bridging OH per nm²", "series": ["Mn clusters on hydroxylated monoclinic HfO₂(-111), with 2.3 terminal OH and 2.3 bridging OH per nm², by the number of atoms", "Clusters of 3 atoms on hydroxylated monoclinic HfO₂(-111), with 2.3 terminal OH and 2.3 bridging OH per nm², by the metal", "Clusters of 3 Mn atoms, by the substrate"], "slab": "The slab was cut from the bulk crystal, with 3 trilayers, of which the lowest is held. Water was split on it, at places that were sought with the learned potential PET-MAD and ranked in r²SCAN+rVV10. Its back has the same ending, which is held too. Its cell has 126 atoms. A terminal OH can lean over to bridge two Hf at almost no change of energy, so an adsorbate can move it. On the like face of ZrO₂ every OH is bridging.", "method": "Plane-wave PAW DFT, with a dipole correction, a 2×2 k-mesh and 0.03 eV of Gaussian smearing, from which the energies are extrapolated to none. r²SCAN+rVV10 (cutoff 570 eV) chose the structures. PBEsol (510 eV) and rev-vdW-DF2 (510 eV) relaxed those again wherever they give a value, with no wider search. All are on r²SCAN+rVV10's lattice. In the DFT code each final energy had a search for lower electronic states with collinear spins, which doesn't try every magnetic order. There is no spin–orbit, zero-point or thermal term, and no vibrations were calculated. The free atom is in each method's lowest state, which needn't be the real atom's.", "search": "The learned potentials PET-MAD-S v1.6.0 and PET-OMat-S v1.0.0 (with D3) and a third one relaxed 410 random, grown and altered starts, and any that split or came within 4.3 Å of its periodic image was dropped. r²SCAN+rVV10 at 450 eV on a 1×1 k-mesh shifted off Γ began to relax 19 of their low structures, and went on with 9, of which 4 had the full settings. A potential also chose some of the relaxations' steps, but every structure here ends on DFT's own forces (at most 0.06 eV/Å, or 0.08 in the other relaxed methods).", "definitions": "A cluster is heaped if an atom sits on top of others, or stands over 1.2 Å above one and clearly further from the slab, so an upright one counts. Any other is called flat, and can be tilted, puckered or even three-dimensional. Either may be a saddle. One under which a bond of the slab has parted counts apart, as reacted. Reactions, alloying and defects weren't searched for. But for their difference, the energies are of the lower of flat and heaped, and a positive binding is a gain.", "known_errors": "This method missed our own marks against measurements. In r²SCAN+rVV10, dimers' binding on metals had a median error of 47% (0.09 eV; always guessing the measured median gives 34%), too strong in 6 of 14, with the right sign in 10 of 11 changes over 0.1 eV. Lone atoms' binding, nearly all on metals, had a median error of 26% (0.53 eV; always guessing the measured median gives 15%), too strong in 21 of 26, with the right sign in 48 of 62 changes over 0.1 eV. Whether the flat cluster of six is the lower gave the observed wetting in 50 of 59 pairs, and wrongly said 'wets' in 9 and 'does not wet' in 0, while guessing that metals alone are wetted gets 50. No nitride, silica or passivated face was among these. A search of twice the effort from another seed, on 25 random pairs of this sort, ended over 0.1 eV lower for 8 of 129 structures and as much higher for 1 (by at most 1.2 eV, or 11% of that one's binding against free atoms). It found 6 forms that the first hadn't, and missed 3. With a denser mesh (and a metal one layer thicker) or a wider sheet, the binding per atom of 12 clusters of four against free atoms moved by at most 0.09 eV (2%). Heaped less flat moved by at most 0.11 eV (10% of its mean size), but for one case whose new search missed the lowest heap, by 2.0 eV.", "doubts": ["Some of these results are doubtful; see the notes after them."], "energies_eV": {"heaped less flat, for the whole cluster (positive if flat is lower)": {"r²SCAN+rVV10": 0.75, "rev-vdW-DF2": 0.65}, "binding per atom, against lone adatoms": {"r²SCAN+rVV10": 0.47, "rev-vdW-DF2": 0.66}, "binding of the last atom, against a lone adatom": {"r²SCAN+rVV10": 0.39, "rev-vdW-DF2": 0.86}, "binding per atom, against free atoms": {"r²SCAN+rVV10": 1.83, "rev-vdW-DF2": 1.74}}, "agreement_on_the_sign": {"heaped less flat, for the whole cluster (positive if flat is lower)": "all 2 methods agree", "binding per atom, against lone adatoms": "all 2 methods agree"}, "changes_of_form": ["In PBEsol the flat cluster reacted with the surface."], "structures_in_r²SCAN+rVV10": {"surface_cell_ang": [[11.87, 0.0], [-4.94, 11.03]], "flat": {"shape": "planar", "raised_atoms": 0, "distances_between_neighbours_ang": [2.47, 2.55, 2.94], "each_atom's_nearest_in_the_slab_ang": ["O 2.07, O 2.09", "O 2.05", "O 2.13"], "heights_over_the_clean_slab's_highest_atom_but_H_ang": [0.51, 1.22, 0.72], "largest_move_of_a_slab_atom_but_H_ang": 0.28, "bader_charge_e": 0.92, "atoms'_Hirshfeld_moments_muB": [4.4, -4.3, 4.8], "moment_of_the_cell_muB": 5.0, "highest_filled_and_lowest_empty_level_on_the_mesh_from_the_vacuum_eV": [-3.28, -2.64], "binding_within_the_cluster_lifted_off_and_frozen_eV": 1.78, "binding_of_that_frozen_cluster_to_the_slab_eV": 3.71, "distance_to_its_periodic_image_ang": 9.5, "atoms_from_its_middle_ang": ["Mn -1.51 0.43 -0.31", "Mn 0.78 1.03 0.40", "Mn 0.73 -1.46 -0.09"], "nearest_slab_atoms_ang": ["O 1.39 1.67 -1.45", "O -1.47 0.38 -2.37", "O -3.55 0.30 -0.77", "O 1.78 -3.21 -0.73", "H 1.91 2.52 -1.16", "O 1.03 -1.05 -2.51", "H 2.61 -3.28 -0.26", "H -4.19 0.69 -0.17", "Hf -0.55 2.41 -2.39", "Hf -1.05 -1.68 -2.62", "Hf -3.52 0.81 -2.83", "Hf 2.10 -2.88 -2.81", "O 0.11 -3.44 -2.76"]}, "heaped": {"shape": "planar", "raised_atoms": 1, "distances_between_neighbours_ang": [2.62, 2.72, 2.79], "each_atom's_nearest_in_the_slab_ang": ["O 2.04", "O 3.77", "O 2.05, O 2.15"], "heights_over_the_clean_slab's_highest_atom_but_H_ang": [0.93, 2.8, 0.44], "largest_move_of_a_slab_atom_but_H_ang": 0.31, "bader_charge_e": 0.71, "atoms'_Hirshfeld_moments_muB": [4.4, 4.8, -4.3], "moment_of_the_cell_muB": 5.0, "highest_filled_and_lowest_empty_level_on_the_mesh_from_the_vacuum_eV": [-3.46, -2.64], "binding_within_the_cluster_lifted_off_and_frozen_eV": 1.93, "binding_of_that_frozen_cluster_to_the_slab_eV": 2.8, "distance_to_its_periodic_image_ang": 9.5, "atoms_from_its_middle_ang": ["Mn 0.17 -1.54 -0.46", "Mn 0.42 0.51 1.41", "Mn -0.60 1.03 -0.95"], "nearest_slab_atoms_ang": ["O 1.62 -2.73 -1.28", "O -1.59 0.88 -2.73", "O 1.02 1.96 -2.02", "H 2.46 -2.79 -0.82", "H -3.30 0.63 -0.72", "H 1.51 2.71 -1.58", "Hf -0.73 2.92 -3.07", "O 0.84 -0.58 -3.21", "Hf -1.23 -1.19 -3.18", "O -0.07 -2.99 -3.31", "H 0.83 -4.66 -1.56"]}}, "lone_adatom": {"binding_against_the_free_atom_eV": {"r²SCAN+rVV10": 1.36, "PBEsol": 1.36, "rev-vdW-DF2": 1.08}, "in_r²SCAN+rVV10": {"each_atom's_nearest_in_the_slab_ang": ["O 2.11, O 2.16"], "heights_over_the_clean_slab's_highest_atom_but_H_ang": [0.55], "largest_move_of_a_slab_atom_but_H_ang": 0.13, "bader_charge_e": 0.42, "atoms'_Hirshfeld_moments_muB": [5.1], "moment_of_the_cell_muB": 5.0, "highest_filled_and_lowest_empty_level_on_the_mesh_from_the_vacuum_eV": [-4.36, -2.47]}}, "free_atom's_unpaired_electrons": {"r²SCAN+rVV10": 5.0, "PBEsol": 5.0, "rev-vdW-DF2": 5.0, "HSE06+D3(BJ)": 5.0}, "clean_slab_in_r²SCAN+rVV10": {"band_edges_from_the_vacuum_on_a_2x2_mesh_through_Gamma_eV": [-7.01, -2.15]}, "other_runs": "Those of the lone adatom, the clean slab and the other references are in this pair's record of two atoms, and each smaller cluster's in its own.", "notes_on_the_results": {"doubts": ["Under the flat cluster of 2, a slab atom over 4.5 Å away moved by 1.8 Å, so its energy may include a change of the surface itself."]}, "run_times": ["relaxations with a learned potential, and not DFT, 4 runs (129 atoms): 1 to 19 s each on one shared H100.", "search for a cluster's structures on the learned potential PET-MAD-S v1.6.0 (129 atoms): 1,486 s on 8 vCPUs (AMD EPYC).", "search for a cluster's structures on the learned potential PET-OMat-S v1.0.0 (129 atoms): 1,113 s on 8 vCPUs (AMD EPYC).", "r²SCAN+rVV10 points of a first look at a cluster, in the DFT code, 9 runs (129 atoms): 19 to 28 s each on one H100.", "r²SCAN+rVV10 points of a first look at a cluster (first steps chosen on PET-OMat-S v1.0.0, corrected to them), in the DFT code, 4 runs (129 atoms): 29 to 48 s each on one H100.", "r²SCAN+rVV10 points of a first look at a cluster (first steps chosen on PET-MAD-S v1.6.0, corrected to them), in the DFT code, 6 runs (129 atoms): 36 to 62 s each on one H100.", "r²SCAN+rVV10 points that relax a cluster (first steps chosen on PET-OMat-S v1.0.0, corrected to them), in the DFT code, 2 runs (129 atoms): 38 to 63 s each on one H100.", "r²SCAN+rVV10 points that relax a cluster, in the DFT code, 6 runs (129 atoms): 18 to 47 s each on one H100.", "r²SCAN+rVV10 points that relax a cluster (first steps chosen on PET-MAD-S v1.6.0, corrected to them), in the DFT code (129 atoms): 55 s on one H100.", "r²SCAN+rVV10 points that relax a cluster, with the search for lower states, in the DFT code, 3 runs (129 atoms): 65 to 70 s each on one H100.", "r²SCAN+rVV10 points that relax a cluster, with the search for lower states (first steps chosen on PET-OMat-S v1.0.0, corrected to them), in the DFT code (129 atoms): 90 s on one H100.", "PBEsol points that relax a cluster, with the search for lower states, in the DFT code, 3 runs (129 atoms): 53 to 132 s each on one H100.", "rev-vdW-DF2 points that relax a cluster, with the search for lower states, in the DFT code, 2 runs (129 atoms): 72 to 83 s each on one H100.", "r²SCAN+rVV10 single points of a cluster lifted off its slab, with the search for lower states, in the DFT code, 2 runs (3 atoms): 16 to 17 s each on one H100."]}